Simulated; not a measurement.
{"formula": "FrHCl2", "space_group": "Immm", "property": "effective masses", "method": {"name": "r²SCAN+rVV10 without spin–orbit coupling or phonons, as the bare bands' conductivity masses, averaged over each edge's carriers at 300 K", "program": "The DFT code and BoltzTraP2 26.3.1", "known_error": "In our tests against HSE06 with spin–orbit coupling, r²SCAN's mean masses were 8% off for the electrons of 12 semiconductors and 13% off for the holes of nine, which were mostly too light."}, "notes": ["A carrier's mass is the harmonic mean over directions.", "The distance to the next band is the least at one k-point, among the states within 0.1 eV of the edge.", "Values are capped at 50 mₑ. A heavier mass is only rough, and the interpolation's noise can make it far too light.", "Coordinates of k are in the reciprocal axes of the conventional cell.", "The remaining notes are on the crystal's structure and ground state.", "Nearly all the compounds of Fr from which the hull is built are copies of like elements' compounds, so a missing competing phase is likelier than usual.", "The gap of a halide in r²SCAN+rVV10 is typically 25 to 35% too narrow, by our tests."], "structure": {"cell": {"a": 6.035, "b": 6.609, "c": 6.938}, "sites": [["Fr", "2a", 0, 0, 0], ["H", "2d", 0.5, 0, 0.5], ["Cl", "4j", 0.5, 0, 0.2761]], "relaxed_in": "r²SCAN+rVV10", "starting_structure": "a guess, made by putting other elements into another crystal's structure, with its cell estimated from like compounds, by learned potentials and a fit to DFT's volumes"}, "values": {"electron_mass_mₑ": 0.44, "electron_masses_by_direction_mₑ": {"along c": 0.43, "along a": 0.45, "along b": 0.45}, "electron_density_of_states_mass_mₑ": 0.44, "effective_density_of_conduction_states_at_300_K_per_cm3": 7.2e+18, "conduction_bottom_at": "Γ", "distance_to_the_next_conduction_band_eV": 1.44, "hole_mass_mₑ": 1.7, "hole_masses_by_direction_mₑ": {"along c": 0.6, "along a": 26, "along b": "over 50"}, "hole_density_of_states_mass_mₑ": 13, "effective_density_of_valence_states_at_300_K_per_cm3": 1.2e+21, "valence_top_at": "zone-boundary point k = (0, 0, 1)", "distance_to_the_next_valence_band_eV": 0.06}, "ground_state": {"method": "r²SCAN+rVV10", "program": "dft", "energy_above_hull_meV_per_atom": 21, "magnetic_order": "none"}, "notes_on_the_results": {"notes": ["The valence band comes within 0.02 eV of its top at Γ too.", "Holes, whose edge lies at the zone-boundary point k = (0, 0, 1): 0.60 mₑ along c, 25.8 along a and 170 along b, with a harmonic mean of 1.75. Their band comes within 0.02 eV of that edge at Γ, where the gap counts as direct. Their density-of-states mass, with all bands and valleys, is 12.9 mₑ. At the edge's own wavevector, the next band lies 0.19 eV lower. Among the states within 0.1 eV of the edge, that vertical distance falls to about 0.06 eV."]}, "run_times": {"this_property": ["r²SCAN+rVV10 single point with band energies, 2 runs (4 atoms, 4×4×4 k-mesh): 13 s (bands at 245 k-points) and 21 s (bands at 77 k-points) on 4 vCPUs (Intel Xeon).", "r²SCAN+rVV10 single point with band energies, 3 runs (4 atoms, 4×4×4 k-mesh): from 6 s (bands at 294 k-points) to 8 s (bands at 320 k-points) on 16 vCPUs (Intel Xeon), summing to 21 s.", "BoltzTraP2, band interpolation and Boltzmann transport (4 atoms, 5 bands, 576 irreducible k-points): 8 s on 4 vCPUs (Intel Xeon).", "Together these used 8.4 vCPU-minutes."]}}